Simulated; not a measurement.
{"material": "amorphous As₁₆Te₈₄", "family": "chalcogenide glasses", "design": {"Ge": 0, "As": 16, "Sb": 0, "Si": 0, "Ga": 0, "chalcogens": {"Te": 100}}, "nominal_atomic_percent": {"As": 16, "Te": 84.0}, "method": "One small cell of this glass, which a learned potential quenched from the melt. r²SCAN-D3 in the DFT code relaxed the atoms without spin, in a cell whose volume the potential had set, and HSE06 was run on the result. A gap lies between a cell's highest filled and lowest empty levels at Γ. The gap without tail states leaves about four orbitals per hundred atoms out of each band. The formation energy is from the elements' crystals, with no correction. The quench is many orders of magnitude faster than any real melt's, and the glass has no hydrogen or pores, so a deposited film may be denser or lighter. This composition may crystallise or unmix when it is really melted. In tests r²SCAN-D3 lowered the potential's resting cells by 20 to 75 meV/atom, so the potential's structures are approximate.", "check_against_measurements": "None of these values has been checked against measurements.", "atoms_in_the_cell": {"As": 14, "Te": 69}, "shows_crystalline_order": false, "formation_energy_ev_per_atom": 0.114, "r2scan_gap_ev": 0.564, "r2scan_gap_without_tail_states_ev": 0.902, "hse06_gap_ev": 0.845, "hse06_gap_without_tail_states_ev": 1.22, "relaxation": {"converged": true, "steps": 34, "energy_change_ev": -5.287, "largest_force_left_ev_per_angstrom": 0.054}, "structure_from_the_learned_potential": {"cubic_cell_side_angstrom": 14.198, "positions_angstrom": {"As": [[13.955, 3.517, 0.832], [1.428, 2.973, 8.437], [3.301, 9.993, 4.755], [5.281, 4.056, 0.712], [1.701, 11.623, 11.474], [9.311, 12.007, 12.859], [10.259, 5.296, 8.456], [6.16, 9.0, 11.957], [8.163, 1.214, 13.88], [6.569, 9.128, 3.749], [6.209, 6.361, 0.407], [13.341, 6.96, 13.71], [5.379, 9.262, 5.921], [6.485, 0.81, 1.507]], "Te": [[12.136, 7.092, 7.955], [12.647, 6.0, 5.348], [12.203, 8.966, 10.504], [4.311, 9.842, 13.725], [12.591, 10.729, 12.846], [7.243, 3.617, 6.782], [13.014, 3.235, 8.893], [6.781, 3.152, 2.676], [12.48, 5.277, 11.777], [13.363, 5.843, 1.88], [8.435, 10.229, 0.434], [13.118, 2.134, 2.916], [0.361, 12.517, 9.371], [10.347, 12.344, 9.477], [0.579, 1.567, 11.723], [2.641, 3.601, 12.398], [8.896, 0.415, 8.801], [2.265, 4.943, 9.987], [3.045, 7.394, 1.789], [5.955, 11.454, 1.166], [5.505, 6.446, 12.046], [12.482, 13.846, 10.707], [6.018, 2.76, 9.934], [12.471, 13.031, 6.523], [8.745, 5.675, 0.065], [11.446, 8.775, 0.258], [3.268, 12.637, 2.544], [1.804, 13.757, 13.143], [9.652, 0.728, 4.539], [9.037, 9.573, 4.571], [2.5, 1.061, 1.84], [10.233, 13.87, 0.303], [8.587, 9.273, 8.674], [4.318, 0.966, 8.143], [6.936, 6.517, 3.783], [10.388, 2.618, 2.644], [12.308, 10.15, 6.685], [2.984, 2.065, 4.432], [1.551, 8.015, 7.498], [4.697, 9.569, 9.818], [4.768, 1.583, 12.103], [8.633, 11.823, 6.215], [2.113, 10.707, 7.022], [7.141, 13.541, 12.345], [13.015, 9.467, 4.108], [9.429, 6.864, 2.528], [11.507, 11.444, 2.838], [11.74, 3.295, 13.544], [1.664, 7.747, 13.088], [0.952, 8.536, 10.417], [2.273, 14.112, 6.127], [10.017, 2.066, 10.802], [4.097, 12.187, 10.517], [12.016, 2.007, 6.608], [2.214, 7.602, 4.553], [1.494, 10.779, 1.425], [8.151, 4.121, 11.321], [3.14, 4.634, 2.157], [0.118, 13.171, 4.47], [7.91, 6.654, 7.847], [5.853, 11.822, 6.356], [13.467, 12.513, 1.104], [10.332, 4.45, 5.915], [9.342, 8.518, 11.195], [6.34, 0.984, 6.249], [4.882, 6.606, 8.232], [1.46, 4.569, 6.332], [7.792, 13.34, 3.044], [4.446, 4.571, 6.38]]}}, "structure_relaxed_by_dft": {"cubic_cell_side_angstrom": 14.198, "positions_angstrom": {"As": [[13.752, 3.448, 0.689], [1.532, 2.942, 8.945], [3.148, 9.592, 4.84], [5.305, 4.005, 0.666], [1.938, 11.621, 11.499], [9.895, 11.762, 12.688], [9.59, 6.285, 9.313], [5.974, 8.913, 12.134], [8.377, 0.987, 13.44], [6.373, 9.202, 3.396], [6.076, 6.364, 0.553], [13.262, 6.908, 13.903], [5.415, 9.058, 5.68], [6.671, 0.703, 1.106]], "Te": [[12.448, 6.624, 8.585], [12.239, 6.581, 5.818], [12.319, 8.995, 10.555], [3.994, 9.793, 13.705], [12.436, 10.776, 12.964], [7.229, 3.786, 6.661], [13.103, 2.464, 9.172], [6.88, 2.962, 2.494], [11.856, 5.598, 12.031], [12.837, 5.604, 1.927], [8.752, 10.0, 0.096], [12.905, 1.783, 2.501], [0.586, 12.849, 9.616], [10.331, 12.311, 9.256], [0.431, 1.319, 12.534], [2.771, 3.311, 12.747], [8.309, 0.165, 9.397], [1.878, 4.929, 10.639], [2.903, 7.35, 2.089], [6.489, 11.632, 0.406], [5.48, 6.311, 12.074], [12.771, 13.533, 11.413], [5.801, 2.924, 9.627], [12.35, 12.932, 6.624], [8.612, 5.982, 0.063], [11.654, 8.74, 0.663], [3.944, 12.874, 2.906], [2.483, 13.673, 13.373], [9.427, 1.02, 4.255], [8.879, 9.695, 4.078], [2.848, 0.996, 2.039], [10.522, 13.874, 0.01], [8.713, 10.253, 8.377], [4.451, 0.578, 7.753], [6.685, 6.568, 3.647], [10.189, 2.575, 2.131], [12.49, 10.126, 6.639], [2.373, 2.489, 4.55], [1.668, 6.979, 8.196], [4.96, 9.401, 9.766], [4.635, 1.486, 11.72], [8.327, 11.749, 5.875], [2.49, 10.825, 7.018], [7.212, 13.233, 12.126], [12.514, 9.644, 3.841], [9.29, 6.459, 2.757], [12.041, 12.166, 2.85], [11.844, 3.023, 13.032], [1.859, 8.042, 13.051], [1.278, 9.077, 10.44], [1.863, 0.556, 6.405], [9.82, 2.414, 9.953], [4.186, 11.998, 10.219], [12.566, 2.269, 6.452], [1.724, 7.386, 4.678], [1.879, 10.942, 2.352], [7.763, 4.216, 11.129], [3.072, 4.564, 1.989], [14.127, 13.231, 4.544], [8.016, 6.923, 7.418], [5.282, 11.593, 6.391], [0.286, 12.628, 0.867], [10.703, 4.247, 5.992], [9.4, 8.485, 10.845], [6.285, 1.16, 5.846], [4.67, 6.656, 8.18], [1.364, 4.492, 6.781], [7.94, 13.322, 2.738], [4.449, 4.466, 6.376]]}}, "run_times": ["a learned potential's quench at 0.5 K/ps in LAMMPS, 4 melts to a run, 4 runs (400 atoms): 4,820 to 6,096 s each on 4 vCPUs (AMD EPYC).", "a learned potential's quench of 6 small cells in LAMMPS (77 atoms): 181 s on 4 vCPUs (AMD EPYC).", "r²SCAN-D3 relaxation, 6 runs (77 to 83 atoms): 286 to 780 s each on 16 vCPUs (Intel Xeon).", "r²SCAN-D3 single point, 6 runs (77 to 83 atoms): 12 to 41 s each on 16 vCPUs (Intel Xeon).", "HSE06 single point, 6 runs (77 to 83 atoms): 37 to 104 s each on 16 vCPUs (Intel Xeon)."]}